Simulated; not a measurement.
{"formula": "Ra3Y4O9", "space_group": "R32", "property": "effective masses", "method": {"name": "r²SCAN without spin–orbit coupling or phonons, as the bare bands' conductivity masses, averaged over each edge's carriers at 300 K", "program": "The DFT code and BoltzTraP2 26.3.1"}, "notes": ["A carrier's mass is the harmonic mean over directions.", "The distance to the next band is the least at one k-point, among the states within 0.1 eV of the edge.", "The remaining notes are on the crystal's structure and ground state.", "Nearly all the compounds of Ra from which the hull is built are copies of like elements' compounds, so a missing competing phase is likelier than usual.", "The gap in r²SCAN is typically 20 to 30% too narrow, by our tests."], "caution": "Some of these results are doubtful; see the notes after them.", "values": {"electron_mass_mₑ": 0.44, "electron_masses_by_direction_mₑ": {"in the ab plane": 0.54, "along c": 0.32}, "electron_density_of_states_mass_mₑ": 0.44, "effective_density_of_conduction_states_at_300_K_per_cm3": 7.2e+18, "conduction_bottom_at": "Γ", "distance_to_the_next_conduction_band_eV": 1.25, "hole_mass_mₑ": 4.3, "hole_masses_by_direction_mₑ": {"in the ab plane": 4.5, "along c": 3.9}, "hole_density_of_states_mass_mₑ": 4.3, "effective_density_of_valence_states_at_300_K_per_cm3": 2.2e+20, "valence_top_at": "Γ", "distance_to_the_next_valence_band_eV": 0.03}, "structure": {"cell": {"a": 6.162, "c": 25.576}, "sites": [["Ra", "3a", 0, 0, 0], ["Ra", "6c", 0, 0, 0.4188], ["Y", "6c", 0, 0, 0.1571], ["Y", "6c", 0, 0, 0.2817], ["O", "9d", 0.5406, 0, 0], ["O", "18f", 0.0128, 0.4714, 0.4437]], "relaxed_in": "r²SCAN", "starting_structure": "a guess, made by putting other elements into another crystal's structure, with its cell estimated from like compounds, by learned potentials and a fit to DFT's volumes"}, "ground_state": {"method": "r²SCAN", "program": "dft", "energy_above_hull_meV_per_atom": 0, "magnetic_order": "none"}, "notes_on_the_results": {"on_the_method": {"known_error": "We have no test on bands as narrow as its holes', whose masses depend strongly on the functional, and whose real carriers often hop as small polarons, while in our tests the electrons' masses of 12 semiconductors were 8% off HSE06's."}}, "run_times": {"this_property": ["r²SCAN single point with band energies (16 atoms, 32 k-points, bands at 28 k-points): 65 s on 4 vCPUs (Intel Xeon).", "r²SCAN single point with band energies, 5 runs (16 atoms, 32 k-points): from 19 s (bands at 55 k-points) to 2.0 min (bands at 320 k-points) on 16 vCPUs (Intel Xeon), summing to 5.3 min.", "BoltzTraP2, band interpolation and Boltzmann transport (16 atoms, 10 bands, 370 irreducible k-points): 10 s on 4 vCPUs (AMD EPYC).", "Together these used 90 vCPU-minutes."]}}